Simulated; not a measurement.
{"material": "F-43m CdTe(110) on F-43m BeTe(110)", "family": "junctions of semiconductors and insulators", "design": {"substrate": "BeTe", "film": "CdTe", "fit": 1}, "method": "One abrupt interface between two stoichiometric slabs in vacuum, at 0 K, with the film strained to the substrate. Indices are on the axes of each space group's standard setting. Each crystal was relaxed beforehand in r²SCAN+rVV10 in VASP. The learned potential PET-MAD ranked its faces and endings, and with D3 chose the arrangement, and but for magnetic metals and some other magnets set the film's thinning and inner displacements and each slab's far face, which DFT holds as they are. r²SCAN+rVV10 in our DFT code (PAW, 480 eV, dipole correction) relaxed up to 6 Å on each side of the interface, and the same atoms of each slab alone, for up to three pairs of endings. The values are those of the pair with the highest work of separation less the cost of its two cuts, which is the potential's less what the bare slabs gain in DFT. Band edges are those of the unstrained bulk crystals in HSE06, plus any spin–orbit shift from r²SCAN in VASP, lined up by the atoms' potentials in each slab's middle, and followed to the interface along any field there.", "check_against_measurements": {"summary": "The valence offsets were compared with published measurements on 103 pairs, whatever face was measured, and the conduction offsets on 40, many of them derived from measured gaps. They were 0.91 and 0.93 eV off (root mean square). Half of the valence offsets were within 0.38 eV, but 19 missed by over 1 eV, and the worst by 3.9 eV. Sorted afterwards, those with a face that is said to be made neutral by a partly filled plane, or with a warning of a field, did no better than predicting no change, and those with a gap of over 6 eV were about 1.2 eV off. The work and the dipole are unchecked. About a fifth of the library was added after this comparison: most of its magnets, ordered alloys and semimetals, every crystal of over 24 atoms, and those with Pr, Nd or a noble gas.", "properties": {"valence offset": {"bar": "missed, with a mean error in a change of 0.92 eV, against a bar of 0.35 and 1.76 for predicting no change", "least_change_taken_as_resolved": "0.95 eV"}, "conduction offset": {"bar": "missed, with a mean error in a change of 0.70 eV, against a bar of 0.35 and 1.42 for predicting no change", "least_change_taken_as_resolved": "0.95 eV"}}}, "known_limit": "Our DFT code often warns that a k-mesh, which is shifted off Γ, lacks the crystal's symmetry. For 107 bulk crystals with that warning, the HSE06 gaps were within 0.1 eV of VASP's. Its effect on the slabs is untested.", "warnings": ["Nothing tests how far the two crystals would react in time, or whether this interface could be grown. Other faces, endings or oxygen contents can give very different values."], "substrate": {"formula": "BeTe", "space_group": "F-43m", "lattice_lengths_A": [5.645, 5.645, 5.645], "face": "(110)", "cells_in_the_ending": 1, "outer_planes_before_relaxing": "BeTe, BeTe at 2.0 Å", "on_the_relaxed_bare_face": "each element's outermost atom lies at a depth of 0.0 Å for Te and 0.6 Å for Be", "hse06_gap_eV": 2.38, "r2scan_rvv10_gap_without_spin_orbit_coupling_eV": 2.3, "spin_orbit_coupling_included": true, "bare_ionisation_energy_eV": 5.42, "bare_electron_affinity_eV": 3.03}, "film": {"formula": "CdTe", "space_group": "F-43m", "lattice_lengths_A": [6.527, 6.527, 6.527], "face": "(110)", "cells_in_the_ending": 1, "outer_planes_before_relaxing": "CdTe, CdTe at 2.3 Å", "on_the_relaxed_bare_face": "each element's outermost atom lies at a depth of 0.0 Å for Te and 0.8 Å for Cd", "note": "The lattice lengths are the unstrained crystal's, and the bare levels the strained film's.", "hse06_gap_eV": 1.29, "r2scan_rvv10_gap_without_spin_orbit_coupling_eV": 1.17, "spin_orbit_coupling_included": true, "bare_ionisation_energy_eV": 5.44, "bare_electron_affinity_eV": 4.14}, "fit": "3 cells of CdTe(110) on 4 of BeTe(110), with [1-1-2] along [1-10], in 90.1 Å² and 140 atoms; the film is strained by −0.1% and −0.1% in the plane and +0.3% along its normal", "values": {"valence_offset_eV": -0.17, "conduction_offset_eV": -1.27, "work_of_separation_J_per_m2": 0.09, "shortest_distance_across_A": 2.59, "interface_dipole_eV": -0.16, "alignment": "staggered (type II), with the lower conduction edge in CdTe and the higher valence edge in BeTe"}, "standard_errors": {}, "definitions": {"valence_offset_eV": "The film's valence edge less the substrate's.", "conduction_offset_eV": "The film's conduction edge less the substrate's.", "work_of_separation_J_per_m2": "The energy to part the interface into two relaxed slabs, with the film still strained.", "shortest_distance_across_A": "The shortest distance between an atom of the substrate and one of the film.", "interface_dipole_eV": "How far joining raises the film's levels against the substrate's, from where a common vacuum level puts them."}, "search": ["the learned potential PET-MAD, with D3's dispersion, relaxed 32 placings, and has a work of separation of 0.15 J/m² for this one", "BeTe ends, before relaxing and in one cell of its face, in BeTe, BeTe at 2.0 Å", "CdTe ends, before relaxing and in one cell of its face, in CdTe, CdTe at 2.3 Å"], "other_endings": [], "bonding": "shortest distance across 2.59 Å (Te–Be, the film's atom first); contacts within 1.17 times their covalent radii and 0.7 Å of both atoms' shortest: Te–Be 2.2 per nm² at 2.59–2.63 Å, Cd–Te 2.2 per nm² at 2.97–3.01 Å", "structure": {"cell_A": [[7.983, 0.0, 0.0], [0.0, 11.29, 0.0], [0.0, 0.0, 56.0]], "symbols": "Be Te Be Te Be Te Be Te Be Te Be Te Be Te Be Te Be Te Be Te Be Te Be Te Be Te Be Te Be Te Be Te Be Te Be Te Be Te Be Te Be Te Be Te Be Te Be Te Be Te Be Te Be Te Be Te Be Te Be Te Be Te Be Te Be Te Be Te Be Te Be Te Be Te Be Te Be Te Be Te Cd Te Cd Te Cd Te Cd Te Cd Te Cd Te Cd Te Cd Te Cd Te Cd Te Cd Te Cd Te Cd Te Cd Te Cd Te Cd Te Cd Te Cd Te Cd Te Cd Te Cd Te Cd Te Cd Te Cd Te Cd Te Cd Te Cd Te Cd Te Cd Te Cd Te", "substrate_atoms": 80, "positions_from_the_learned_potential_A": [[2.0, 2.41, 7.8], [0.01, 1.3, 7.16], [0.0, 0.01, 9.24], [2.0, 4.24, 9.33], [2.0, 2.81, 11.32], [0.0, 1.4, 11.29], [0.0, 0.0, 13.29], [2.0, 4.23, 13.29], [2.0, 2.82, 15.28], [0.0, 1.41, 15.28], [0.0, 0.0, 17.28], [2.0, 4.23, 17.28], [2.0, 2.82, 19.27], [0.0, 1.41, 19.27], [0.01, 0.04, 21.33], [1.97, 4.2, 21.23], [1.96, 2.83, 23.25], [7.98, 1.36, 23.45], [7.83, 11.06, 25.46], [2.08, 4.4, 25.06], [2.0, 8.06, 7.8], [0.01, 6.95, 7.16], [0.0, 5.66, 9.24], [2.0, 9.88, 9.33], [2.0, 8.46, 11.32], [0.0, 7.04, 11.29], [0.0, 5.64, 13.29], [2.0, 9.88, 13.29], [2.0, 8.47, 15.28], [0.0, 7.06, 15.28], [0.0, 5.64, 17.28], [2.0, 9.88, 17.28], [2.0, 8.47, 19.27], [0.0, 7.06, 19.27], [0.0, 5.63, 21.23], [2.0, 9.89, 21.3], [2.03, 8.51, 23.35], [7.97, 7.12, 23.17], [0.01, 5.37, 24.71], [1.96, 9.8, 25.48], [5.99, 2.41, 7.8], [4.0, 1.3, 7.16], [3.99, 0.01, 9.24], [5.99, 4.24, 9.33], [5.99, 2.81, 11.32], [3.99, 1.4, 11.29], [3.99, 0.0, 13.29], [5.99, 4.23, 13.29], [5.99, 2.82, 15.28], [3.99, 1.41, 15.28], [3.99, 0.0, 17.28], [5.99, 4.23, 17.28], [5.99, 2.82, 19.27], [3.99, 1.41, 19.27], [3.98, 0.02, 21.24], [5.99, 4.21, 21.3], [6.03, 2.81, 23.34], [3.98, 1.47, 23.24], [3.87, 10.9, 24.65], [6.04, 4.21, 25.4], [5.99, 8.06, 7.8], [4.0, 6.95, 7.16], [3.99, 5.66, 9.24], [5.99, 9.88, 9.33], [5.99, 8.46, 11.32], [3.99, 7.04, 11.29], [3.99, 5.64, 13.29], [5.99, 9.88, 13.29], [5.99, 8.47, 15.28], [3.99, 7.06, 15.28], [3.99, 5.64, 17.28], [5.99, 9.88, 17.28], [5.99, 8.47, 19.27], [3.99, 7.06, 19.27], [3.97, 5.6, 21.26], [5.99, 9.93, 21.18], [5.92, 8.4, 23.02], [3.98, 7.02, 23.25], [4.11, 5.73, 25.34], [5.89, 9.69, 24.99], [5.96, 6.0, 48.03], [5.7, 3.36, 48.84], [1.52, 6.32, 46.41], [4.19, 7.24, 46.28], [5.57, 6.28, 44.02], [5.57, 3.45, 44.02], [6.9, 2.51, 41.7], [4.24, 7.21, 41.7], [5.57, 6.28, 39.39], [5.57, 3.45, 39.39], [1.57, 6.28, 37.07], [4.24, 7.21, 37.07], [5.57, 6.28, 34.76], [5.57, 3.45, 34.76], [1.57, 6.28, 32.44], [4.24, 7.21, 32.44], [5.5, 6.25, 30.08], [5.47, 3.46, 30.22], [1.81, 5.87, 28.61], [4.18, 6.92, 27.58], [0.64, 9.77, 48.03], [0.37, 7.13, 48.84], [4.18, 10.08, 46.41], [6.86, 11.01, 46.28], [0.24, 10.04, 44.02], [0.25, 7.21, 44.02], [1.57, 6.28, 41.7], [6.9, 10.98, 41.7], [0.24, 10.04, 39.39], [0.25, 7.21, 39.39], [4.24, 10.04, 37.07], [6.9, 10.98, 37.07], [0.24, 10.04, 34.76], [0.25, 7.21, 34.76], [4.24, 10.04, 32.44], [6.9, 10.98, 32.44], [0.29, 10.24, 30.05], [0.12, 7.36, 30.19], [4.49, 9.75, 27.65], [6.95, 0.1, 27.81], [3.3, 2.24, 48.03], [3.04, 10.89, 48.84], [6.84, 2.55, 46.41], [1.53, 3.48, 46.28], [2.9, 2.51, 44.02], [2.91, 10.98, 44.02], [4.24, 10.04, 41.7], [1.58, 3.45, 41.7], [2.9, 2.51, 39.39], [2.91, 10.98, 39.39], [6.9, 2.51, 37.07], [1.58, 3.45, 37.07], [2.9, 2.51, 34.76], [2.91, 10.98, 34.76], [6.9, 2.51, 32.44], [1.58, 3.45, 32.44], [2.94, 2.22, 30.34], [3.06, 10.73, 29.97], [6.87, 2.92, 27.88], [1.65, 3.18, 28.11]], "relaxed_positions_A": [[2.0, 2.41, 7.8], [0.01, 1.3, 7.16], [0.0, 0.01, 9.24], [2.0, 4.24, 9.33], [2.0, 2.81, 11.32], [0.0, 1.4, 11.29], [0.0, 0.0, 13.29], [2.0, 4.23, 13.29], [2.0, 2.82, 15.28], [0.0, 1.41, 15.28], [0.0, 0.0, 17.28], [2.0, 4.23, 17.28], [2.0, 2.82, 19.27], [0.0, 1.41, 19.27], [0.01, 0.04, 21.33], [1.97, 4.21, 21.23], [1.96, 2.85, 23.25], [7.98, 1.37, 23.44], [7.83, 11.05, 25.43], [2.08, 4.36, 25.12], [2.0, 8.06, 7.8], [0.01, 6.95, 7.16], [0.0, 5.66, 9.24], [2.0, 9.88, 9.33], [2.0, 8.46, 11.32], [0.0, 7.04, 11.29], [0.0, 5.64, 13.29], [2.0, 9.88, 13.29], [2.0, 8.47, 15.28], [0.0, 7.06, 15.28], [0.0, 5.64, 17.28], [2.0, 9.88, 17.28], [2.0, 8.47, 19.27], [0.0, 7.06, 19.27], [-0.0, 5.63, 21.23], [2.0, 9.89, 21.3], [2.02, 8.51, 23.33], [7.97, 7.13, 23.18], [0.03, 5.37, 24.73], [1.93, 9.77, 25.47], [5.99, 2.41, 7.8], [4.0, 1.3, 7.16], [3.99, 0.01, 9.24], [5.99, 4.24, 9.33], [5.99, 2.81, 11.32], [3.99, 1.4, 11.29], [3.99, 0.0, 13.29], [5.99, 4.23, 13.29], [5.99, 2.82, 15.28], [3.99, 1.41, 15.28], [3.99, 0.0, 17.28], [5.99, 4.23, 17.28], [5.99, 2.82, 19.27], [3.99, 1.41, 19.27], [3.98, 0.02, 21.25], [5.99, 4.21, 21.31], [6.03, 2.8, 23.35], [3.97, 1.47, 23.26], [3.85, 10.91, 24.7], [6.05, 4.21, 25.41], [5.99, 8.06, 7.8], [4.0, 6.95, 7.16], [3.99, 5.66, 9.24], [5.99, 9.88, 9.33], [5.99, 8.46, 11.32], [3.99, 7.04, 11.29], [3.99, 5.64, 13.29], [5.99, 9.88, 13.29], [5.99, 8.47, 15.28], [3.99, 7.06, 15.28], [3.99, 5.64, 17.28], [5.99, 9.88, 17.28], [5.99, 8.47, 19.27], [3.99, 7.06, 19.27], [3.97, 5.61, 21.27], [5.99, 9.93, 21.2], [5.92, 8.42, 23.05], [3.99, 7.04, 23.25], [4.08, 5.71, 25.3], [5.86, 9.7, 25.04], [5.98, 6.0, 48.11], [5.72, 3.36, 48.92], [1.54, 6.31, 46.49], [4.22, 7.24, 46.36], [5.59, 6.27, 44.1], [5.59, 3.44, 44.1], [6.92, 2.51, 41.78], [4.26, 7.21, 41.78], [5.59, 6.27, 39.47], [5.59, 3.44, 39.47], [1.59, 6.27, 37.15], [4.26, 7.21, 37.15], [5.59, 6.27, 34.84], [5.59, 3.44, 34.84], [1.59, 6.27, 32.52], [4.26, 7.21, 32.52], [5.49, 6.25, 30.13], [5.46, 3.46, 30.31], [1.84, 5.8, 28.67], [4.19, 6.92, 27.63], [0.66, 9.76, 48.11], [0.39, 7.12, 48.92], [4.2, 10.07, 46.49], [6.88, 11.0, 46.36], [0.26, 10.04, 44.1], [0.27, 7.21, 44.1], [1.59, 6.27, 41.78], [6.92, 10.97, 41.78], [0.26, 10.04, 39.47], [0.27, 7.21, 39.47], [4.26, 10.04, 37.15], [6.92, 10.97, 37.15], [0.26, 10.04, 34.84], [0.27, 7.21, 34.84], [4.26, 10.04, 32.52], [6.92, 10.97, 32.52], [0.31, 10.21, 30.13], [0.14, 7.32, 30.24], [4.65, 9.71, 27.8], [7.02, 0.08, 27.86], [3.32, 2.24, 48.11], [3.06, 10.89, 48.92], [6.86, 2.55, 46.49], [1.55, 3.48, 46.36], [2.92, 2.51, 44.1], [2.93, 10.97, 44.1], [4.26, 10.04, 41.78], [1.6, 3.44, 41.78], [2.92, 2.51, 39.47], [2.93, 10.97, 39.47], [6.92, 2.51, 37.15], [1.6, 3.44, 37.15], [2.92, 2.51, 34.84], [2.93, 10.97, 34.84], [6.92, 2.51, 32.52], [1.6, 3.44, 32.52], [2.94, 2.17, 30.45], [3.09, 10.69, 30.05], [6.86, 2.92, 27.96], [1.63, 3.12, 28.25]], "largest_force_eV_per_A": 0.043}, "run_times": ["structure search with the learned potential PET-MAD and D3 (140 atoms): 186 s on 16 vCPUs (Intel Xeon).", "r²SCAN+rVV10 potentials and edges of a bulk crystal in our DFT code, 2 runs (2 atoms): 4 s each on 16 vCPUs (AMD EPYC).", "HSE06 band edges of a bulk crystal in our DFT code, 2 runs (2 atoms): 6 to 9 s each on 16 vCPUs (AMD EPYC, Intel Xeon).", "r²SCAN+rVV10 relaxation of a slab in our DFT code, 3 runs (60 to 140 atoms): 34 to 1,262 s each on 16 vCPUs (AMD EPYC, Intel Xeon).", "r²SCAN+rVV10 single point of a slab in our DFT code, 3 runs (60 to 140 atoms): 49 to 677 s each on 16 vCPUs (AMD EPYC, Intel Xeon)."]}